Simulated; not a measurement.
{"reaction": "Ni(tmeda)Cl2 + Al(CH3)3 → Ni(tmeda)(CH3)Cl + Al(CH3)2Cl", "what": "Exchange of ligands in the gas: Cl on Ni changes places with CH3 on the Al of Al(CH3)3.", "abbreviations": {"tmeda": "tetramethylethylenediamine, C6H16N2"}, "about": "One reaction of two uncharged molecules in the gas. The first is a precursor for atomic layer or chemical vapour deposition, a fragment of one or the product of its earlier exchanges, and the other a co-reactant, etchant, by-product or radical that it may meet. Such reactions run where doses overlap, and are only analogues of those on a surface. The reaction was listed by rule, so the same pair may react faster in another way, and its molecules may never have been made. Each is taken as a monomer, though some, such as BH3 and many of Al's, dimerise. Formulas show which atoms are joined, and no multiple bonds.", "method": {"program": "PySCF 2.15.1, in Gaussian basis sets with density fitting. Elements beyond Kr have scalar-relativistic core potentials, and lighter ones no relativity.", "search": "The learned potential OrbMol-v2 searched each molecule's shapes, conformers and spins. It sought the path from random guesses with the bonds half made, and by drawing the free molecules together, and followed each saddle down on both sides. Isomers of one complex are taken to interconvert freely.", "structures": "The lowest few forms of each molecule and the lowest path's saddles were relaxed in ωB97X-D3(BJ), in def2-TZVP with def2-SVP on C and H. So were that path's intermediates, and the reactants' complex and the deepest one where the potential binds them by over 34 kJ/mol, in one whole spin. That functional also gave the harmonic vibrations (by finite differences), the dipoles, the Mayer bond orders and the Hirshfeld charges, whose free atoms are spherical, spin-restricted Hartree–Fock ones. A structure that is marked as repeated is ωB97X-V's instead, as are its vibrations.", "energies": "Single points on those structures in def2-TZVPD, with no counterpoise correction. ωB97M-V is the main method, and each molecule has the spin that is lowest in it. Open shells are unrestricted, and so is a singlet saddle, pair's complex or molecule with a partly filled d shell, where ωB97X-D3(BJ) finds that lower. Those states were tested for stability only in that functional, from which the others start. The d⁰ molecules of Cr, Ru and Os were tested too, unless a doubt says otherwise, but are taken as open shells only where all four functionals prefer that by 8 kJ/mol or more, since exact exchange favours it. Other singlet molecules are restricted and untested. r²SCAN has no exact exchange, and usually puts barriers too low. Spin–orbit coupling is left out, but for the levels of free O, OH and halogen atoms, which are from separate first-order PBE0 runs in our DFT code.", "thermal_terms": "Ideal gases at 1 bar, of rigid rotors with unscaled harmonic vibrations, each in one conformer. The entropy of modes under about 100 cm⁻¹ is damped by Grimme's formula. All the methods share these terms.", "rates": "Transition-state theory from the free reactants over each saddle, with Eckart's tunnelling. That is in series with their meeting, as hard spheres 5 Å across, and with the products' parting, by detailed balance with such a meeting (or for a single product, with its falling apart at kT/h). They're forward rates, in the limit of high pressure, with any complex in a steady state. An error of 10 kJ/mol changes one eightfold at 300 °C. The shared entropies' error can be tenfold too, and isn't in the spread."}, "known_errors": ["Against measurements on small molecules, ωB97M-V missed three of our five marks. Its reaction enthalpies are off by 7 kJ/mol on average (8%) in 27 cases with no transition metal, which passed, and by 20 (24%) in 14 with one, which missed. Its 16 rates of abstraction are off threefold on average, which passed. Its 12 other rates are off twentyfold, and their changes between like cases by 106%, which missed. The worst are its only two of transition metals: Ti(NMe2)4 with NH3 is ten million times too slow, for no known reason, and Fe(CO)4 with H2, which changes spin, 20,000 times too fast. Its 20 activation energies are off by 7 kJ/mol (42%), which missed. In that order CCSD(T), which lacks that Ti case, is off by 6%, 16%, elevenfold, eightfold and 21%. Four more cases have no calculated rate. Nearly all the rates are of silanes and germanes, and none is of Mo, W, Ru, Rh or Ir, nor of an exchange between centres, a silylation, an addition to an oxo or a transfer of O.", "In 47 random cases with a rate, most of them small, a separate search from other random starts gave one over ten times higher in 1 (2%), by 300,000 times, and over ten times lower in 2.", "DFT refines only the potential's lowest saddle for a stage, unless that fails. "], "molecules": {"Ni(tmeda)Cl2": {"spin": "triplet", "reacting_bonds": ["Ni–Cl 2.21 Å, order 0.83"], "charges_e": ["Ni +0.28"], "dipole_D": 8.09, "symmetry_number": 2}, "Al(CH3)3": {"spin": "singlet", "reacting_bonds": ["Al–C 1.96 Å, order 1.05"], "dipole_D": 0.01, "symmetry_number": 6}, "Ni(tmeda)(CH3)Cl": {"spin": "triplet", "other_spins_over_it_kJ_mol": {"singlet": {"ωB97M-V": 15.0, "PW6B95-D3(BJ)": 7.8, "PBE0-D3(BJ)": 17.0, "r²SCAN-D4": -8.4}}, "reacting_bonds": ["Ni–C 1.99 Å, order 0.97"], "charges_e": ["Ni +0.25"], "dipole_D": 7.22, "symmetry_number": 1}, "Al(CH3)2Cl": {"spin": "singlet", "reacting_bonds": ["Al–Cl 2.11 Å, order 1.14"], "charges_e": ["Al +0.58"], "dipole_D": 2.18, "symmetry_number": 2}}, "reaction_enthalpy_at_298_K_kJ_mol": {"ωB97M-V": 25.7, "PW6B95-D3(BJ)": 26.5, "PBE0-D3(BJ)": 27.5, "r²SCAN-D4": 23.4, "range": "4.1 kJ/mol, 16% of their mean size", "signs": "agree"}, "of_which_zero_point_kJ_mol": 0.6, "reaction_entropy_at_298_K_J_mol_K": 8.7, "ωB97M-V_reaction_free_energy_at_1_bar_kJ_mol": {"100 °C": 22.1, "200 °C": 20.7, "300 °C": 19.2, "400 °C": 17.6}, "paths": [{"whole_spin": "triplet", "tries": 88, "path": "The lowest found. A lower one may exist.", "stages": [{"repeated": "So it was repeated in ωB97X-V, which gave any structure and vibrations here.", "no_barrier": "On the potential the free reactants can fall together into the products' complex with no barrier. ωB97X-V single points at 22 places on that approach, from +2 to -78 kJ/mol over those molecules in their lowest spins (with the zero of the first run), show none over 4 kJ/mol, though one between two of them wouldn't show, and that functional and basis tend to bind more than ωB97M-V does."}]}], "rates": {"no_saddle": "The methods enter only by the reaction's free energy, so their agreement says nothing of the rate's error.", "°C": [100, 200, 300, 400], "log10_rate_constant_cm3_per_molecule_and_s": {"ωB97M-V": [-12.7, -11.8, -11.2, -10.8], "PW6B95-D3(BJ)": [-12.8, -11.9, -11.3, -10.9], "PBE0-D3(BJ)": [-12.9, -12.0, -11.4, -10.9], "r²SCAN-D4": [-12.3, -11.5, -11.0, -10.6], "range": [0.6, 0.5, 0.4, 0.3]}, "ωB97M-V_log10_chance_per_collision": [-3.1, -2.3, -1.8, -1.4], "ωB97M-V_limited_at_300_°C_by": "the products' parting, so this is only a ceiling, and the need to line up can make the real rate far lower"}, "doubts": ["Some of these results are doubtful; see the notes after them."], "notes_on_the_results": {"doubts": ["Ni(tmeda)(CH3)Cl is lower as a singlet in r²SCAN-D4 (8 kJ/mol), but every method's values are for the triplet."]}, "run_times": ["search over shapes, conformers and spins, with the learned potential OrbMol-v2, 2 runs (27 to 30 atoms): 150 to 213 s each on 16 vCPUs (AMD EPYC).", "ωB97X-D3(BJ) relaxations and vibrations, and single points in four functionals, in PySCF, 2 runs (27 to 30 atoms): 5,583 to 9,220 s each on 16 vCPUs (AMD EPYC, Intel Xeon).", "search over shapes, conformers and spins, with the learned potential OrbMol-v2, 2 runs (10 to 13 atoms): 26 to 28 s each on 4 vCPUs (AMD EPYC).", "ωB97X-D3(BJ) relaxations and vibrations, and single points in four functionals, in PySCF, 2 runs (10 to 13 atoms): 141 to 320 s each on 4 vCPUs (AMD EPYC).", "search for a reaction's path, with the learned potential OrbMol-v2 (40 atoms): 1,885 s on 16 vCPUs (AMD EPYC).", "ωB97X-D3(BJ) single points along a path, and a saddle search from its top, in PySCF (40 atoms): 40,926 s on 32 vCPUs (AMD EPYC).", "ωB97X-V single points along a path, in PySCF (40 atoms): 9,855 s on 32 vCPUs (AMD EPYC).", "ωB97X-D3(BJ) relaxation of a complex, its vibrations, and single points in four functionals, in PySCF, 2 runs (40 atoms): 14,088 to 20,028 s each on 32 vCPUs (AMD EPYC).", "ωB97X-V relaxation of a complex, its vibrations, and single points in four functionals, in PySCF, 2 runs (40 atoms): 19,824 to 22,204 s each on 32 vCPUs (AMD EPYC, Intel Xeon)."]}